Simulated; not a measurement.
{"formula": "Ba3MgRhO6", "space_group": "R-3c", "property": "magnetic ground state among collinear orders", "method": {"name": "r²SCAN", "program": "dft", "known_error": "On insulators without a U in our tests, it told rightly whether a magnet has a net moment or is an antiferromagnet in 124 of 135, missed measured ordered moments by 0.4 μB on average, and gave an order to 9 of 22 that really have none. Its competing phases and elements may have used one too. Put on one zero, their energies agreed within 0.13 meV per atom in nine of ten, but about one magnetic run in fifty ended in another state."}, "notes": ["The moments are spins alone, and a site's is that within a sphere whose radius is about 0.4 of its atom's shortest bond. That holds only a third to three quarters of a 4d or 5d ion's spin."], "caution": "Some of these results are doubtful; see the notes after them.", "values": {"magnetic_order": "ferromagnetic", "kind_of_order_is_decided_in_this_method": false, "net_moment_μB_per_formula_unit": 1.0, "magnetisation_T": 0.069, "site_moments_μB": {"Rh": 0.54, "O": [0.07, 0.0]}, "list_of_orders_from_another_structure_or_filling": [{"order": "parallel spins", "energy_meV_per_magnetic_atom": 0}, {"order": "spins opposed in none of the Rh–Rh pairs at 5.62 Å, all at 6.13 Å and half at 6.18 Å", "energy_meV_per_magnetic_atom": 0.3}, {"order": "spins opposed in none of the Rh–Rh pairs at 5.62 Å, none at 6.13 Å and all at 6.18 Å", "energy_meV_per_magnetic_atom": 1.1}, {"order": "spins opposed in all of the Rh–Rh pairs at 5.62 Å, all at 6.13 Å and all at 6.18 Å", "energy_meV_per_magnetic_atom": 7.8}]}, "structure": {"cell": {"a": 10.175, "c": 11.232}, "sites": [["Ba", "18e", 0.3642, 0, 0.25], ["Mg", "6a", 0, 0, 0.25], ["Rh", "6b", 0, 0, 0], ["O", "36f", 0.0184, 0.1623, 0.3853]], "relaxed_in": "r²SCAN", "starting_structure": "a guess, made by putting other elements into another crystal's structure, and relaxing or resizing it with learned potentials"}, "ground_state": {"method": "r²SCAN", "program": "dft", "energy_above_hull_meV_per_atom": 0}, "notes_on_the_results": {"notes": ["By their coarse meshes of k-points, the list's energies can be several meV off.", "The runs in the list of orders had another structure, spin state or filling of the orbitals than the ground state, so their energies don't measure the coupling of its spins.", "The magnetic order is undecided, since the lowest states are too close to rank with confidence. One of them has opposed spins and no net moment, and the values are for another.", "This is the lowest state found from 15 collinear starts. The list's distances and energies, per Rh, are from rougher runs with fewer k-points, on one structure close to the final one. With the two compared states relaxed and with the full k-points, the best other state lies 0.3 meV per Rh higher. The list leaves out further states, from +7.9 up.", "Parallel spins gain 52 meV per Rh on leaving the crystal's symmetry, under which the electrons share a degenerate level's orbitals equally. That comes from filling some of those orbitals rather than others, together with the distortion, and mostly from the filling if the atoms hardly move.", "A distortion to a lower symmetry strains the crystal by up to 1.1% and shifts atoms by up to 0.04 Å, which is averaged out in the structure that is given. Before that averaging, Rh has 6 O (2 at 2.00, 2 at 2.01 and 2 at 2.07 Å).", "Without a U, the gap in r²SCAN of a compound with moments on an open d shell can be several times too narrow.", "The ground state leaves out spin–orbit coupling, which is strong on Rh, and can change or remove the moments, and with them the order and any gap."]}}